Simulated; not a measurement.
{"formula": "Nb2PdSe5", "space_group": "C2/m", "property": "Bader charges", "method": {"name": "r²SCAN, with Bader's analysis of the density", "program": "our DFT code", "known_error": "In our tests on over 100 crystals, our DFT code's and VASP's mean charges of an element differed by 0.01 e in the median, and by about 0.3 e at most, in perchlorates, where our DFT code's match a calculation with all the electrons."}, "notes": ["Sites are numbered by element in the order of the structure's list, and are given only where an element's atoms differ by 0.05 e or more.", "A Bader charge is not an oxidation state: in a salt it's usually smaller, and in an alloy it also counts how the atoms share the space.", "Our own script averages the atoms' charges, and gives any maximum of the density on a bond between two like atoms of a non-metal or metalloid to those atoms.", "Electrons between the atoms, as in an electride, count as an atom's unless the density has a maximum there."], "values": {"mean_charges_e": {"Pd": 0.13, "Nb": 1.55, "Se": -0.65}, "charges_of_unlike_sites_e": {"Nb1": 1.52, "Nb2": 1.58, "Se1": -0.56, "Se2": -0.57, "Se3": -0.76, "Se4": -0.61, "Se5": -0.74}, "mean_basin_volumes_Å3": {"Pd": 18.5, "Nb": 13.6, "Se": 25.7}}, "structure": {"cell": {"a": 13.077, "b": 3.436, "c": 15.946, "beta": 103.34}, "sites": [["Pd", "2a", 0, 0, 0], ["Pd", "2c", 0, 0, 0.5], ["Nb", "4i", 0.1473, 0, 0.3754], ["Nb", "4i", 0.4266, 0, 0.8187], ["Se", "4i", 0.0758, 0, 0.8733], ["Se", "4i", 0.1703, 0, 0.1045], ["Se", "4i", 0.2532, 0, 0.7004], ["Se", "4i", 0.3519, 0, 0.4924], ["Se", "4i", 0.4973, 0, 0.3171]], "relaxed_in": "r²SCAN", "starting_structure": "a guess, made by putting other elements into another crystal's structure, and relaxing or resizing it with learned potentials"}, "ground_state": {"method": "r²SCAN", "program": "our DFT code", "energy_above_hull_meV_per_atom": 9, "magnetic_order": "none"}, "run_times": {"this_property": ["Our DFT code, r²SCAN single point with Bader charges (16 atoms, 324 k-points): 47 s on 16 vCPUs (Intel Xeon)."]}}